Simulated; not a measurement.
{"formula": "CeCm4O10", "space_group": "I4/mmm", "property": "plasma frequency and Fermi velocity", "method": {"name": "r²SCAN", "program": "The DFT code and BoltzTraP2 26.3.1", "known_error": "In our tests on 28 metals, its plasma frequencies missed the measured ones by 13% in the median and were mostly too high, most of all in the magnets Fe and FeSn, at 1.7 and 2.6 times the measured."}, "notes": ["BoltzTraP2 interpolated the bands from 1872 irreducible k-points. The sums over the Fermi surface are at 300 K, without spin–orbit coupling. The plasma frequency is Drude's, unscreened. All electrons are taken to have one mean free path λ, which isn't calculated. Correlations that make electrons heavier are left out.", "In reality an actinide's 5f bands are much changed by spin–orbit coupling and by correlation, which are left out, so these figures are only a rough guide wherever those bands reach the Fermi level.", "These are the figures of the magnetic order that is given, and can change much with that order.", "Where Ce's 4f states lie at the Fermi level, their correlation can make the real velocity and plasma frequency far lower.", "The remaining notes are on the crystal's structure and ground state.", "Nearly all the compounds of Cm from which the hull is built are copies of like elements' compounds, so a missing competing phase is likelier than usual.", "r²SCAN leaves the 4f electron of trivalent Ce at the Fermi level, which can make an insulator a metal. A partly filled 4f shell has several states in r²SCAN, and a calculation can end in one that is up to 0.1 eV per atom above the lowest.", "A partly filled 5f shell has several states in r²SCAN, and a calculation can end in one that is up to 0.1 eV per atom above the lowest, with another gap and another ranking of the magnetic orders.", "The ground state's moments on curium are the spins alone, without the orbital moments that spin–orbit coupling brings. The real moments on curium, and their order, may be quite different, or they may vanish.", "r²SCAN can choose the wrong magnetic order in a metal."], "caution": "The crystal's structure or ground state is in some doubt; see the notes after the results.", "values": {"plasma_frequency_eV": 1.81, "rms_fermi_velocity_1e5_m_per_s": 1.9, "resistivity_times_mean_free_path_1e-16_ohm_m2": 32.8, "lowest_plasma_frequency_eV": 1.06, "highest_plasma_frequency_eV": 2.09, "resistivity_times_mean_free_path_along_best_axis_1e-16_ohm_m2": 25.9, "resistivity_times_mean_free_path_along_worst_axis_1e-16_ohm_m2": 70.8, "spin_polarisation_of_current_percent": 100}, "structure": {"cell": {"a": 3.835, "c": 27.079}, "sites": [["Ce", "2a", 0, 0, 0], ["Cm", "4e", 0, 0, 0.2], ["Cm", "4e", 0, 0, 0.4004], ["O", "4d", 0, 0.5, 0.25], ["O", "8g", 0, 0.5, 0.0502], ["O", "8g", 0, 0.5, 0.1503]], "relaxed_in": "r²SCAN", "starting_structure": "a guess, made by putting other elements into another crystal's structure, with its cell estimated from like compounds, by learned potentials and a fit to DFT's volumes"}, "ground_state": {"method": "r²SCAN", "program": "dft", "energy_above_hull_meV_per_atom": 4, "magnetic_order": "ferromagnetic", "kind_of_order_is_decided_in_this_method": false}, "notes_on_the_results": {"notes": ["The plasma frequency is 2.09 eV in the ab plane and 1.06 along c, with a root mean square of 1.81.", "The resistivity times λ is 25.9 × 10⁻¹⁶ Ω m² in the ab plane and 70.8 along c, with a harmonic mean of 32.8.", "The mean plasma frequency is 1.81 eV for the majority spin and 0.00 eV for the minority spin, which add in squares. In these sums the two spins have 0.46 and 0.00 states per eV and atom. With one relaxation time, the current's spin polarisation is 100%, in favour of the majority spin.", "The remaining notes are on the crystal's structure and ground state.", "The magnetic order is undecided, since the lowest states are too close to rank with confidence.", "r²SCAN puts the filled 5f levels of curium too high and the empty ones too low, which can close a gap, and then makes its magnetic order unreliable. Such salts are usually insulators, so the real crystal may well have a gap."]}, "run_times": {"this_property": ["r²SCAN single point with band energies, 15 runs (15 atoms, 484 k-points, spin-polarised): from 51 s (bands at 51 k-points) to 3.0 min (bands at 342 k-points) on 16 vCPUs (Intel Xeon), summing to 31 min.", "BoltzTraP2, band interpolation and Boltzmann transport, 5 runs (15 atoms, 11 bands): from 3 s (51 irreducible k-points) to 24 s (1,872 irreducible k-points) on 4 vCPUs, summing to 46 s.", "Together these used 8.2 vCPU-hours."]}}